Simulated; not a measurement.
{"formula": "Ca5SbP2", "space_group": "I4/mcm", "property": "relaxed structure and formation energy", "method": {"name": "r²SCAN+rVV10", "program": "dft", "known_error": "On compounds with a large volume per atom in our tests, it missed measured formation enthalpies by 0.06 eV per atom and volumes by 1.7% on average. Its competing phases and elements may have used any of our builds. Put on one zero, their energies agreed within 0.13 meV per atom in nine of ten, but about one magnetic run in fifty ended in another state."}, "notes": ["A learned potential took the relaxation's first steps, and DFT finished it. No distortion of lower symmetry was looked for, except any that an order of spins or orbitals brings, so the crystal may be unstable against one.", "The values with spin–orbit coupling rest on a further run, with no atom moved and the spins started along c. All the others leave it out.", "A label such as Ca1 counts that element's sites, in the structure's order.", "The formation energy is relative to fcc Ca, rhombohedral Sb and black P (measured enthalpies usually start from red P or else from white P, which lies higher).", "Our list of phases has no other structure of this formula, so none was compared.", "Its gap is called direct or indirect in the zone of the magnetic cell, which is twice as large as the crystal's primitive cell and folds its bands.", "r²SCAN+rVV10 can choose the wrong magnetic order, or give one to a crystal that really has none."], "structure": {"cell": {"a": 7.919, "c": 13.588}, "sites": [["Ca", "4c", 0, 0, 0], ["Ca", "16l", 0.1508, 0.6508, 0.1322], ["Sb", "4a", 0, 0, 0.25], ["P", "8h", 0.3423, 0.8423, 0]], "relaxed_in": "r²SCAN+rVV10", "before_relaxation": {"source": "a guess, made by putting other elements into another crystal's structure, and relaxing or resizing it with learned potentials", "space_group": "I4/mcm", "cell": {"a": 7.918, "c": 13.72}, "sites": [["Ca", "4c", 0, 0, 0], ["Ca", "16l", 0.1517, 0.6517, 0.1321], ["Sb", "4a", 0, 0, 0.25], ["P", "8h", 0.3429, 0.8429, 0]]}}, "values": {"formation_energy_eV_per_atom": -1.286, "energy_above_hull_meV_per_atom": 0, "cohesive_energy_eV_per_atom": 3.91, "band_gap_eV": 0.65, "gap_is_direct": false, "least_direct_gap_eV": 0.79, "density_g_per_cm3": 2.99, "volume_Å3_per_atom": 26.63, "magnetic_order": "antiferromagnetic", "kind_of_order_is_decided_in_this_method": true, "net_moment_μB_per_formula_unit": 0.0, "formation_energy_with_spin_orbit_eV_per_atom": -1.285, "band_gap_with_spin_orbit_eV": 0.65, "dimensions_of_bonding": 3, "is_polar": false, "nearest_neighbours_Å": {"Ca–P": 2.8, "Ca–Sb": 3.4}, "neighbours": {"Ca1": "4 P at 2.98 Å and 2 Sb at 3.40 Å", "Ca2": "3 P (1 at 2.80 and 2 at 3.03 Å), 1 Ca at 3.38 Å and 2 Sb at 3.41 Å", "Sb": "10 Ca (2 at 3.40 and 8 at 3.41 Å)", "P": "8 Ca (2 at 2.80, 2 at 2.98 and 4 at 3.03 Å)"}, "lowest_mixture_of_other_formulas": [{"formula": "Ca5P3", "space_group": "P6_3/mcm", "share_of_atoms": 0.5, "formation_energy_eV_per_atom": -1.28, "structure_is_by_analogy": true}, {"formula": "Ca5Sb2P", "space_group": "Pnma", "share_of_atoms": 0.5, "formation_energy_eV_per_atom": -1.255, "structure_is_by_analogy": true}], "energy_above_that_mixture_meV_per_atom": -19}, "notes_on_the_results": {"notes": ["The hull is built from a list of measured and predicted phases of these elements, in the same method. Most of those were relaxed by a learned potential and then loosely by DFT, which in a few left the potential's cell as it was. Unlike the crystal, the competing phases and elements weren't searched for opposed orders of spins that no one atom holds, which could lower some of them.", "Through its 4 P, Ca1 shares edges with 8 Ca, and corners with 12 Ca (Ca–P–Ca 136 to 139°). Through its 3 P, Ca2 shares a face with 1 Ca, edges with 4 Ca, and corners with 10 Ca (Ca–P–Ca 94 to 146°). That count leaves out Sb.", "The relaxed crystal is itself among the listed phases, one built by analogy with a form of Ca₅Si₂Sb.", "Each spin is spread over several atoms or lies between them. The spin density's absolute value adds up to 0.90 μB per formula unit, and the moments within atomic spheres, without their signs, to 0.17. The state that counts as parallel spins has a net moment of 1.00 μB per formula unit."]}, "run_times": {"relaxation_and_ground_state": ["The learned potential PET-MAD, first guess at the structure, which DFT may not use (16 atoms): 13 s on 4 vCPUs (AMD EPYC).", "r²SCAN+rVV10 single point, 8 runs (16 atoms): from 4 s (32 k-points, light settings) to 50 s (32 k-points, spin-polarised, light settings) on 4 vCPUs (AMD EPYC), summing to 2.8 min.", "r²SCAN+rVV10 single point, 6 runs: from 8 s (16 atoms, 200 k-points) to 17 s (16 atoms, 32 k-points, spin-polarised, light settings) on 16 vCPUs (AMD EPYC), summing to 73 s.", "r²SCAN+rVV10 relaxation, 3 runs (16 atoms): from 8 s (75 k-points, 5 steps) to 16 s (75 k-points, spin-polarised, 5 steps) on 16 vCPUs (AMD EPYC), summing to 33 s.", "r²SCAN+rVV10 single point, 19 runs (spin-polarised): from 11 s (16 atoms, 16 k-points, light settings) to 4.2 min (32 atoms, 64 k-points) on 4 vCPUs (Intel Xeon), summing to 25 min.", "r²SCAN+rVV10 single point (32 atoms, 64 k-points, spin-polarised): 2.4 min on 16 vCPUs (Intel Xeon).", "r²SCAN+rVV10 single point with band energies, 2 runs (32 atoms, 64 k-points, spin-polarised): 60 s (bands at 32 k-points) and 88 s (bands at 14 k-points) on 16 vCPUs (Intel Xeon).", "r²SCAN+rVV10 single point with band energies (32 atoms, 16 k-points, bands at 10 k-points, spin-polarised): 2.1 min on 4 vCPUs (Intel Xeon).", "r²SCAN+rVV10+SOC single point with band energies (32 atoms, 16 k-points, bands at 10 k-points): 26 min on 16 vCPUs (Intel Xeon).", "Together these used 11 vCPU-hours."]}}